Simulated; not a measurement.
{"title": "A surface atom desorbs with its end groups (the surface: bare α-Al₂O₃(1-102); the earlier steps: 3 × HBr on one Al; what leaves with it: Br₃; the atom: Al)", "sort": "a surface atom desorbs with its end groups", "series": [{"series": "A surface atom desorbs with its end groups (the earlier steps: 3 × HBr on one cation; what leaves with it: Br₃)", "what_changes": "the surface and its site", "here": "bare α-Al₂O₃(1-102); Al"}, {"series": "A surface atom desorbs with its end groups (the surface: bare α-Al₂O₃(1-102); the earlier steps: 3 × HX on one Al; what leaves with it: X₃; the atom: Al)", "what_changes": "the halogen X", "here": "Br"}], "method": "The structures were to be converged with r²SCAN+rVV10 on a slab, in VASP 6.6.1, after any search for them with a learned potential.", "no_result": "The step wasn't searched, since the product of the earlier step *AlBr₂ + *O + HBr(g) → *AlBr₂–Br + *O–H rearranged as it relaxed. ", "run_times": ["search for the lowest product with the learned potential PET-MAD and D3(BJ), 4 runs (152 to 156 atoms): 265 to 701 s each on 16 vCPUs (AMD EPYC, Intel Xeon).", "r²SCAN+rVV10 relaxation in VASP, with the learned potential PET-MAD choosing the steps, 8 runs (150 to 156 atoms): 277 to 457 s each on 32 vCPUs (AMD EPYC, Intel Xeon).", "r²SCAN+rVV10 single point in VASP, after a rough start in RPBE, 8 runs (150 to 156 atoms): 217 to 355 s each on 32 vCPUs (AMD EPYC, Intel Xeon).", "r²SCAN+rVV10 relaxation of a molecule in VASP, with the learned potential PET-MAD choosing the steps (2 atoms): 61 s on 8 vCPUs (AMD EPYC).", "r²SCAN+rVV10 single point of a molecule in VASP, after a rough start in RPBE (2 atoms): 95 s on 8 vCPUs (AMD EPYC)."]}